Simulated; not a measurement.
{"formula": "La2Ta2O7F2", "space_group": "C2/m", "property": "effective masses", "method": {"name": "r²SCAN without spin–orbit coupling or phonons, as the bare bands' conductivity masses, averaged over each edge's carriers at 300 K", "program": "The DFT code and BoltzTraP2 26.3.1", "known_error": "In our tests against HSE06 with spin–orbit coupling, r²SCAN's mean masses were 8% off for the electrons of 12 semiconductors and 13% off for the holes of nine, which were mostly too light."}, "notes": ["A carrier's mass is the harmonic mean over directions.", "The distance to the next band is the least at one k-point, among the states within 0.1 eV of the edge.", "Spin–orbit coupling on its heavy atoms can change the masses markedly.", "Values are capped at 50 mₑ. A heavier mass is only rough, and the interpolation's noise can make it far too light.", "Coordinates of k are in the reciprocal axes of the conventional cell.", "The remaining notes are on the crystal's structure and ground state.", "In a wide-gap oxide of Ti, V, Nb, Ta, Mo or W, the gap in r²SCAN is typically 0 to 15% below the measured edge of absorption, by our tests."], "structure": {"cell": {"a": 15.532, "b": 3.915, "c": 6.719, "beta": 114.54}, "sites": [["La", "4i", 0.2991, 0, 0.3013], ["Ta", "4i", 0.0377, 0, 0.3073], ["O", "2a", 0, 0, 0], ["O", "4i", 0.0823, 0, 0.6634], ["O", "4i", 0.1757, 0, 0.4279], ["O", "4i", 0.4531, 0, 0.6588], ["F", "4i", 0.2884, 0, 0.9193]], "relaxed_in": "r²SCAN", "starting_structure": "a guess, made by putting other elements into another crystal's structure, and relaxing or resizing it with learned potentials"}, "values": {"electron_mass_mₑ": 2.9, "electron_masses_by_direction_mₑ": {"along b": 1.3, "at 23° from [10−1]": 5.6, "at 23° from [101]": 13}, "electron_density_of_states_mass_mₑ": 3.6, "effective_density_of_conduction_states_at_300_K_per_cm3": 1.7e+20, "conduction_bottom_at": "zone-boundary point k = (1, 0, −0.5)", "distance_to_the_next_conduction_band_eV": 0.32, "hole_mass_mₑ": 2.5, "hole_masses_by_direction_mₑ": {"along b": 1.2, "along a": 2.8, "normal to the ab plane": "over 50"}, "hole_density_of_states_mass_mₑ": 5.9, "effective_density_of_valence_states_at_300_K_per_cm3": 3.6e+20, "valence_top_at": "near k = (0, 0.47, 0)", "distance_to_the_next_valence_band_eV": 0.15}, "ground_state": {"method": "r²SCAN", "program": "dft", "energy_above_hull_meV_per_atom": 0, "magnetic_order": "none"}, "notes_on_the_results": {"notes": ["Holes, whose edge lies at a point near k = (0, 0.47, 0): 1.23 mₑ along b, 2.76 along a and 64 normal to the ab plane, with a harmonic mean of 2.51. Their density-of-states mass, with all bands and valleys, is 5.89 mₑ. At the edge's own wavevector, the next band lies 0.32 eV lower. Among the states within 0.1 eV of the edge, that vertical distance falls to about 0.15 eV."]}, "run_times": {"this_property": ["r²SCAN single point with band energies, 5 runs (13 atoms, 48 k-points): from 8 s (bands at 85 k-points) to 13 s (bands at 286 k-points) on 16 vCPUs (AMD EPYC), summing to 54 s.", "r²SCAN single point with band energies (13 atoms, 48 k-points, bands at 1 k-point): 6 s on 4 vCPUs (AMD EPYC).", "BoltzTraP2, band interpolation and Boltzmann transport (13 atoms, 4 bands, 595 irreducible k-points): 8 s on 4 vCPUs (AMD EPYC).", "Together these used 15 vCPU-minutes."]}}